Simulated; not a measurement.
{"material": "Fm-3m NbC(100) on P2₁2₁2₁ Ag₂GeO₃(001)", "family": "metals on semiconductors and insulators", "design": {"substrate": "Ag2GeO3", "film": "NbC", "fit": 1}, "method": "One abrupt interface between two stoichiometric slabs in vacuum, at 0 K, with the film strained to the substrate. Indices are on the axes of each space group's standard setting. Each crystal was relaxed beforehand in r²SCAN+rVV10 in VASP. The learned potential PET-MAD ranked its faces and endings, and with D3 chose the arrangement, and but for magnetic metals and some other magnets set the film's thinning and inner displacements and each slab's far face, which DFT holds as they are. r²SCAN+rVV10 in our DFT code (PAW, 480 eV, dipole correction) relaxed up to 6 Å on each side of the interface, and the same atoms of each slab alone, for up to three pairs of endings. The values are those of the pair with the highest work of separation less the cost of its two cuts, which is the potential's less what the bare slabs gain in DFT. Band edges are those of the unstrained bulk crystals in HSE06, plus any spin–orbit shift from r²SCAN in VASP, lined up by the atoms' potentials in each slab's middle, and followed to the interface along any field there.", "check_against_measurements": {"summary": "The barriers were compared with published measurements on 249 pairs, whatever face was measured and with a pair's two barriers related by its measured gap, and were 0.45 eV off for electrons and 0.53 for holes (root mean square), with the largest misses on wide gaps. Their differences between two substrates under one metal beat predicting none, though for electrons only narrowly without the gaps of over 5 eV, but those between two metals on one substrate didn't: they were 0.44 eV off against 0.38, though 70% of those measured at 0.2 eV or more had the right sign. The works were compared with those of 62 pairs, mostly from liquid drops on ceramics or glass and then raised by 28% (the median by which the solid metals' calculated surface energies exceed their liquids' measured surface tensions), and were 0.76 J/m² too high on average, most of all on nitrides, SiC and diamond, and their differences were worse than predicting none (1.04 against 0.54 J/m²). The dipole is unchecked. Where two metals' barriers were calculated to differ by 0.65 eV or more, the measured difference was typically a third of that, so a ranking of metals is the calculation's, and may not hold in real contacts. The 25 electron barriers that were calculated at 0.6 eV or less, with 1.5 eV or more for holes, were 0.5 eV too low on average. About a fifth of the library was added after this comparison: most of its magnets, ordered alloys and semimetals, every crystal of over 24 atoms, and those with Pr, Nd or a noble gas. Eleven electron barriers with those metals, seven of them Cr's, were then 0.77 eV off, or 0.43 without Cr on BN, which was 2.2 eV too low. Three more were stopped unfinished.", "properties": {"electron barrier": {"bar": "missed, with an error in a change of substrate of 0.63 eV, against a bar of 0.40 and 1.31 for predicting no change", "least_change_taken_as_resolved": "0.65 eV"}, "hole barrier": {"bar": "missed, with an error in a change of substrate of 0.80 eV, against a bar of 0.40 and 1.71 for predicting no change", "least_change_taken_as_resolved": "0.8 eV"}}, "failed": {"a barrier's change between two metals on one substrate": "an error of 0.44 eV, against a bar of 0.40 and 0.38 for predicting no change", "work of separation": "an error in a change of 1.04 J/m², against a bar of 0.45 and 0.54 for predicting no change"}}, "warnings": ["Nothing tests how far the two crystals would react in time, or whether this interface could be grown. Other faces, endings or oxygen contents can give very different values."], "caution": "Some of these results are doubtful; see the notes after them.", "substrate": {"formula": "Ag2GeO3", "space_group": "P2_12_12_1", "lattice_lengths_A": [4.652, 6.931, 10.489], "face": "(001)", "cells_in_the_ending": 1, "outer_planes_before_relaxing": "AgO, Ag at 1.1 Å, GeO₂ at 1.8 Å, GeO₂ at 2.9 Å", "on_the_relaxed_bare_face": "each element's outermost atom lies at a depth of 0.0 Å for O, 0.6 Å for Ag and 1.5 Å for Ge", "hse06_gap_eV": 1.24, "r2scan_rvv10_gap_without_spin_orbit_coupling_eV": 0.4, "spin_orbit_coupling_included": true, "bare_ionisation_energy_eV": 7.03, "bare_electron_affinity_eV": 5.79}, "film": {"formula": "NbC", "space_group": "Fm-3m", "lattice_lengths_A": [4.475, 4.475, 4.475], "face": "(100)", "cells_in_the_ending": 1, "outer_planes_before_relaxing": "NbC, NbC at 2.2 Å", "on_the_relaxed_bare_face": "each element's outermost atom lies at a depth of 0.0 Å for C and 0.2 Å for Nb", "note": "The lattice lengths are the unstrained crystal's, and the bare levels the strained film's.", "bare_work_function_eV": 3.82}, "fit": "6 cells of NbC(100) on 2 of Ag₂GeO₃(001), with [001] along [100], in 64.5 Å² and 192 atoms; the film is strained by +4.0% and +3.2% in the plane and −1.2% along its normal", "values": {"electron_barrier_eV": -0.02, "hole_barrier_eV": 1.26, "work_of_separation_J_per_m2": 1.78, "shortest_distance_across_A": 2.02, "interface_dipole_eV": -1.95}, "standard_errors": {"electron_barrier_eV": 0.2, "hole_barrier_eV": 0.2, "interface_dipole_eV": 0.2}, "definitions": {"electron_barrier_eV": "The substrate's conduction edge less the Fermi level.", "hole_barrier_eV": "The Fermi level less the substrate's valence edge.", "work_of_separation_J_per_m2": "The energy to part the interface into two relaxed slabs, with the film still strained.", "shortest_distance_across_A": "The shortest distance between an atom of the substrate and one of the film.", "interface_dipole_eV": "How far joining raises the film's levels against the substrate's, from where a common vacuum level puts them.", "standard_errors": "Rough allowances for tied endings, a field in a slab, charge in r²SCAN's bands or a semimetal's gap on the k-mesh. They aren't statistical, and leave out the method's own error."}, "search": ["the learned potential PET-MAD, with D3's dispersion, relaxed 32 placings, and has a work of separation of 1.79 J/m² for this one", "Ag₂GeO₃ ends, before relaxing and in one cell of its face, in AgO, Ag at 1.1 Å, GeO₂ at 1.8 Å, GeO₂ at 2.9 Å", "NbC ends, before relaxing and in one cell of its face, in NbC, NbC at 2.2 Å"], "other_endings": [], "bonding": "shortest distance across 2.02 Å (Nb–O, the film's atom first); contacts within 1.17 times their covalent radii and 0.7 Å of both atoms' shortest: Nb–O 3.1 per nm² at 2.02–2.12 Å, C–Ag 6.2 per nm² at 2.15–2.32 Å, Nb–Ag 6.2 per nm² at 2.85–2.96 Å", "structure": {"cell_A": [[4.652, 0.0, 0.0], [0.0, 13.861, 0.0], [0.0, 0.0, 51.84]], "symbols": "Ag O Ag Ge O O O O Ge Ag O Ag Ag O Ag Ge O O O O Ge Ag O Ag Ag O Ag Ge O O O O Ge Ag O Ag Ag O Ag Ge O O O O Ge Ag O Ag Ag O Ag Ge O O O O Ge Ag O Ag Ag O Ag Ge O O O O Ge Ag O Ag Ag O Ag Ge O O O O Ge Ag O Ag Ag O Ag Ge O O O O Ge Ag O Ag Ag O Ag Ge O O O O Ge Ag O Ag Ag O Ag Ge O O O O Ge Ag O Ag Nb C Nb C Nb C Nb C Nb C Nb C Nb C Nb C Nb C Nb C Nb C Nb C Nb C Nb C Nb C Nb C Nb C Nb C Nb C Nb C Nb C Nb C Nb C Nb C Nb C Nb C Nb C Nb C Nb C Nb C Nb C Nb C Nb C Nb C Nb C Nb C", "substrate_atoms": 120, "positions_from_the_learned_potential_A": [[2.29, 1.2, 7.43], [1.12, 6.43, 6.79], [4.61, 2.59, 8.19], [0.32, 6.1, 8.25], [3.81, 4.72, 8.29], [4.15, 0.56, 8.9], [2.0, 2.81, 9.19], [1.41, 5.65, 9.63], [2.62, 4.37, 9.59], [2.79, 0.8, 10.48], [3.32, 4.38, 11.21], [0.12, 2.71, 11.42], [4.64, 6.12, 11.86], [1.4, 0.98, 12.07], [1.9, 4.35, 12.97], [2.22, 0.9, 13.62], [3.37, 2.28, 13.65], [3.01, 6.32, 13.88], [0.69, 4.08, 14.7], [1.04, 1.19, 14.93], [4.55, 2.56, 14.96], [4.23, 6.05, 15.61], [3.72, 2.49, 16.51], [2.24, 4.2, 16.66], [2.41, 0.74, 17.17], [0.93, 5.96, 17.32], [0.42, 2.58, 18.22], [0.11, 6.03, 18.86], [3.61, 4.65, 18.9], [3.96, 0.61, 19.12], [1.64, 2.85, 19.95], [1.29, 5.74, 20.17], [2.43, 4.37, 20.21], [2.75, 0.88, 20.85], [3.25, 4.44, 21.75], [0.09, 2.73, 21.9], [4.56, 6.19, 22.41], [1.4, 0.98, 22.56], [1.9, 4.35, 23.46], [2.22, 0.9, 24.11], [3.37, 2.28, 24.14], [3.01, 6.32, 24.37], [0.69, 4.08, 25.19], [1.04, 1.19, 25.42], [4.55, 2.56, 25.45], [4.23, 6.05, 26.1], [3.79, 2.44, 27.03], [2.27, 4.17, 27.1], [2.49, 0.79, 27.63], [0.94, 5.92, 27.76], [0.49, 2.5, 28.8], [0.14, 5.97, 29.31], [3.66, 4.56, 29.25], [4.2, 0.5, 30.26], [1.78, 2.83, 30.6], [1.36, 5.73, 30.56], [2.51, 4.4, 30.62], [2.22, 0.56, 31.75], [3.58, 4.76, 31.95], [4.49, 2.23, 31.86], [2.29, 8.13, 7.43], [1.12, 13.36, 6.79], [4.61, 9.52, 8.19], [0.32, 13.03, 8.25], [3.81, 11.65, 8.29], [4.15, 7.49, 8.9], [2.0, 9.74, 9.19], [1.41, 12.58, 9.63], [2.62, 11.3, 9.59], [2.79, 7.73, 10.48], [3.32, 11.31, 11.21], [0.12, 9.64, 11.42], [4.64, 13.05, 11.86], [1.4, 7.91, 12.07], [1.9, 11.28, 12.97], [2.22, 7.83, 13.62], [3.37, 9.21, 13.65], [3.01, 13.25, 13.88], [0.69, 11.01, 14.7], [1.04, 8.12, 14.93], [4.55, 9.49, 14.96], [4.23, 12.98, 15.61], [3.72, 9.42, 16.51], [2.24, 11.13, 16.66], [2.41, 7.67, 17.17], [0.93, 12.89, 17.32], [0.42, 9.51, 18.22], [0.11, 12.96, 18.86], [3.61, 11.58, 18.9], [3.96, 7.54, 19.12], [1.64, 9.78, 19.95], [1.29, 12.67, 20.17], [2.43, 11.3, 20.21], [2.75, 7.81, 20.85], [3.25, 11.37, 21.75], [0.09, 9.66, 21.9], [4.56, 13.12, 22.41], [1.4, 7.91, 22.56], [1.9, 11.28, 23.46], [2.22, 7.83, 24.11], [3.37, 9.21, 24.14], [3.01, 13.25, 24.37], [0.69, 11.01, 25.19], [1.04, 8.12, 25.42], [4.55, 9.49, 25.45], [4.23, 12.98, 26.1], [3.61, 9.45, 26.92], [2.19, 11.26, 27.11], [2.45, 7.63, 27.71], [1.01, 13.11, 27.99], [0.37, 9.46, 28.5], [0.31, 12.96, 29.59], [3.78, 11.66, 29.27], [3.96, 7.42, 29.68], [1.92, 9.56, 29.89], [1.5, 12.3, 30.81], [2.7, 10.98, 30.48], [3.5, 7.46, 31.78], [3.65, 10.45, 31.83], [1.08, 9.06, 31.88], [3.76, 12.06, 44.86], [1.43, 12.06, 45.05], [1.43, 12.06, 42.76], [3.76, 12.06, 42.82], [3.76, 12.06, 40.58], [1.43, 12.06, 40.58], [1.43, 12.04, 38.36], [3.75, 12.05, 38.41], [3.75, 12.0, 36.23], [1.43, 12.07, 36.16], [1.42, 12.14, 34.13], [3.76, 12.15, 33.97], [3.76, 2.82, 44.86], [1.43, 2.82, 45.05], [1.43, 2.82, 42.76], [3.76, 2.82, 42.82], [3.76, 2.82, 40.58], [1.43, 2.82, 40.58], [1.44, 2.83, 38.36], [3.76, 2.83, 38.38], [3.79, 2.86, 36.22], [1.46, 2.82, 36.16], [1.49, 2.84, 34.13], [3.78, 2.78, 33.94], [1.43, 0.51, 44.86], [3.76, 0.51, 45.05], [3.76, 0.51, 42.76], [1.43, 0.51, 42.82], [1.43, 0.51, 40.58], [3.76, 0.51, 40.58], [3.76, 0.51, 38.38], [1.43, 0.51, 38.39], [1.46, 0.54, 36.23], [3.78, 0.51, 36.18], [3.8, 0.47, 34.16], [1.45, 0.51, 33.89], [3.76, 7.44, 44.86], [1.43, 7.44, 45.05], [1.43, 7.44, 42.76], [3.76, 7.44, 42.82], [3.76, 7.44, 40.58], [1.43, 7.44, 40.58], [1.42, 7.46, 38.34], [3.75, 7.44, 38.35], [3.73, 7.48, 36.13], [1.41, 7.43, 36.11], [1.4, 7.28, 34.07], [3.71, 7.39, 33.88], [1.43, 5.13, 44.86], [3.76, 5.13, 45.05], [3.76, 5.13, 42.76], [1.43, 5.13, 42.82], [1.43, 5.13, 40.58], [3.76, 5.13, 40.58], [3.74, 5.15, 38.37], [1.42, 5.14, 38.39], [1.42, 5.11, 36.2], [3.74, 5.13, 36.13], [3.75, 5.09, 33.94], [1.4, 5.1, 33.92], [1.43, 9.75, 44.86], [3.76, 9.75, 45.05], [3.76, 9.75, 42.76], [1.43, 9.75, 42.82], [1.43, 9.75, 40.58], [3.76, 9.75, 40.58], [3.74, 9.73, 38.34], [1.42, 9.75, 38.35], [1.4, 9.73, 36.13], [3.73, 9.76, 36.08], [3.71, 9.98, 33.89], [1.41, 9.86, 33.88]], "relaxed_positions_A": [[2.29, 1.2, 7.43], [1.12, 6.43, 6.79], [4.61, 2.59, 8.19], [0.32, 6.1, 8.25], [3.81, 4.72, 8.29], [4.15, 0.56, 8.9], [2.0, 2.81, 9.19], [1.41, 5.65, 9.63], [2.62, 4.37, 9.59], [2.79, 0.8, 10.48], [3.32, 4.38, 11.21], [0.12, 2.71, 11.42], [4.64, 6.12, 11.86], [1.4, 0.98, 12.07], [1.9, 4.35, 12.97], [2.22, 0.9, 13.62], [3.37, 2.28, 13.65], [3.01, 6.32, 13.88], [0.69, 4.08, 14.7], [1.04, 1.19, 14.93], [4.55, 2.56, 14.96], [4.23, 6.05, 15.61], [3.72, 2.49, 16.51], [2.24, 4.2, 16.66], [2.41, 0.74, 17.17], [0.93, 5.96, 17.32], [0.42, 2.58, 18.22], [0.11, 6.03, 18.86], [3.61, 4.65, 18.9], [3.96, 0.61, 19.12], [1.64, 2.85, 19.95], [1.29, 5.74, 20.17], [2.43, 4.37, 20.21], [2.75, 0.88, 20.85], [3.25, 4.44, 21.75], [0.09, 2.73, 21.9], [4.56, 6.19, 22.41], [1.4, 0.98, 22.56], [1.9, 4.35, 23.46], [2.22, 0.9, 24.11], [3.37, 2.28, 24.14], [3.01, 6.32, 24.37], [0.69, 4.08, 25.19], [1.04, 1.19, 25.42], [4.55, 2.56, 25.45], [4.23, 6.05, 26.1], [3.78, 2.46, 27.03], [2.25, 4.17, 27.1], [2.5, 0.8, 27.63], [0.96, 5.93, 27.75], [0.49, 2.49, 28.8], [0.15, 5.97, 29.3], [3.66, 4.57, 29.24], [4.27, 0.53, 30.21], [1.79, 2.84, 30.6], [1.37, 5.75, 30.55], [2.52, 4.42, 30.61], [2.1, 0.6, 31.73], [3.6, 4.79, 31.92], [4.39, 2.23, 31.81], [2.29, 8.13, 7.43], [1.12, 13.36, 6.79], [4.61, 9.52, 8.19], [0.32, 13.03, 8.25], [3.81, 11.65, 8.29], [4.15, 7.49, 8.9], [2.0, 9.74, 9.19], [1.41, 12.58, 9.63], [2.62, 11.3, 9.59], [2.79, 7.73, 10.48], [3.32, 11.31, 11.21], [0.12, 9.64, 11.42], [4.64, 13.05, 11.86], [1.4, 7.91, 12.07], [1.9, 11.28, 12.97], [2.22, 7.83, 13.62], [3.37, 9.21, 13.65], [3.01, 13.25, 13.88], [0.69, 11.01, 14.7], [1.04, 8.12, 14.93], [4.55, 9.49, 14.96], [4.23, 12.98, 15.61], [3.72, 9.42, 16.51], [2.24, 11.13, 16.66], [2.41, 7.67, 17.17], [0.93, 12.89, 17.32], [0.42, 9.51, 18.22], [0.11, 12.96, 18.86], [3.61, 11.58, 18.9], [3.96, 7.54, 19.12], [1.64, 9.78, 19.95], [1.29, 12.67, 20.17], [2.43, 11.3, 20.21], [2.75, 7.81, 20.85], [3.25, 11.37, 21.75], [0.09, 9.66, 21.9], [4.56, 13.12, 22.41], [1.4, 7.91, 22.56], [1.9, 11.28, 23.46], [2.22, 7.83, 24.11], [3.37, 9.21, 24.14], [3.01, 13.25, 24.37], [0.69, 11.01, 25.19], [1.04, 8.12, 25.42], [4.55, 9.49, 25.45], [4.23, 12.98, 26.1], [3.61, 9.46, 26.93], [2.19, 11.26, 27.1], [2.46, 7.64, 27.73], [1.03, 13.1, 27.96], [0.38, 9.46, 28.5], [0.33, 12.95, 29.56], [3.79, 11.66, 29.26], [3.96, 7.44, 29.66], [1.94, 9.56, 29.87], [1.51, 12.3, 30.79], [2.72, 10.98, 30.48], [3.44, 7.46, 31.77], [3.65, 10.44, 31.83], [1.03, 9.05, 31.84], [3.73, 12.07, 44.85], [1.41, 12.06, 45.04], [1.41, 12.07, 42.76], [3.73, 12.07, 42.82], [3.73, 12.07, 40.58], [1.41, 12.07, 40.58], [1.41, 12.04, 38.35], [3.74, 12.06, 38.4], [3.74, 12.03, 36.22], [1.41, 12.08, 36.15], [1.4, 12.13, 34.09], [3.74, 12.13, 33.99], [3.73, 2.83, 44.85], [1.41, 2.82, 45.04], [1.41, 2.83, 42.76], [3.73, 2.83, 42.82], [3.73, 2.83, 40.58], [1.41, 2.83, 40.58], [1.42, 2.85, 38.36], [3.74, 2.83, 38.39], [3.76, 2.85, 36.21], [1.43, 2.82, 36.16], [1.46, 2.82, 34.11], [3.75, 2.8, 33.97], [1.41, 0.52, 44.85], [3.74, 0.51, 45.04], [3.74, 0.52, 42.76], [1.41, 0.52, 42.82], [1.41, 0.52, 40.58], [3.73, 0.52, 40.58], [3.74, 0.5, 38.37], [1.41, 0.51, 38.39], [1.43, 0.54, 36.22], [3.75, 0.51, 36.17], [3.77, 0.47, 34.12], [1.43, 0.51, 33.93], [3.73, 7.45, 44.85], [1.41, 7.44, 45.04], [1.41, 7.45, 42.76], [3.73, 7.45, 42.82], [3.73, 7.45, 40.58], [1.41, 7.45, 40.58], [1.41, 7.45, 38.33], [3.73, 7.44, 38.35], [3.72, 7.47, 36.12], [1.39, 7.43, 36.1], [1.38, 7.29, 34.05], [3.71, 7.35, 33.9], [1.41, 5.14, 44.85], [3.74, 5.13, 45.04], [3.74, 5.14, 42.76], [1.41, 5.14, 42.82], [1.41, 5.14, 40.58], [3.73, 5.14, 40.58], [3.73, 5.14, 38.35], [1.41, 5.15, 38.39], [1.4, 5.1, 36.19], [3.74, 5.13, 36.13], [3.74, 5.07, 33.92], [1.39, 5.11, 33.94], [1.41, 9.76, 44.85], [3.74, 9.75, 45.04], [3.74, 9.76, 42.76], [1.41, 9.76, 42.82], [1.41, 9.76, 40.58], [3.73, 9.76, 40.58], [3.72, 9.76, 38.32], [1.4, 9.75, 38.36], [1.39, 9.75, 36.12], [3.72, 9.76, 36.09], [3.69, 9.97, 33.9], [1.4, 9.88, 33.9]], "largest_force_eV_per_A": 0.053}, "notes_on_the_results": {"known_limit": "Against measurements of liquid metals on crystals with a gap, this method's works of separation did worse than predicting no change. They are those of ideal, clean faces, and can be many times the measured ones, above all on diamond, SiC and nitrides. ", "warnings": ["The Fermi level has reached r²SCAN's own conduction band, whose carriers hold it back, so the barriers are less sure. The edges are read just behind the relaxed atoms.", "A negative barrier's size isn't reliable, since the edges were corrected after the charge had settled, and the k-mesh misses the band's extremum. It means that there is little or no barrier, and that the other is about the gap.", "The joined cell has rearranged, moving an atom of Ag in Ag₂GeO₃ by 1.3 Å, and another search could end elsewhere."]}, "run_times": ["structure search with the learned potential PET-MAD and D3 (192 atoms): 316 s on 16 vCPUs (Intel Xeon).", "r²SCAN+rVV10 potentials and edges of a bulk crystal in our DFT code (24 atoms): 10 s on 16 vCPUs (AMD EPYC).", "HSE06 band edges of a bulk crystal in our DFT code (24 atoms): 21 s on 60 vCPUs (AMD EPYC).", "r²SCAN+rVV10 relaxation of a slab in our DFT code, 3 runs (72 to 192 atoms): 54 to 1,250 s each on 16 vCPUs (Intel Xeon).", "r²SCAN+rVV10 single point of a slab in our DFT code (192 atoms): 297 s on 60 vCPUs (Intel Xeon).", "r²SCAN+rVV10 single point of a slab in our DFT code, 2 runs (72 to 120 atoms): 27 to 352 s each on 16 vCPUs (Intel Xeon)."]}